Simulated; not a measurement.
{"material": "Fm-3m TaN(100) on F-43m BN(110)", "family": "metals on semiconductors and insulators", "design": {"substrate": "BN F-43m", "film": "TaN Fm-3m", "fit": 1}, "method": "One abrupt interface between two stoichiometric slabs in vacuum, at 0 K, with the film strained to the substrate. Indices are on the axes of each space group's standard setting. Each crystal was relaxed beforehand in r²SCAN+rVV10 in VASP. The learned potential PET-MAD ranked its faces and endings, and with D3 chose the arrangement, and but for magnetic metals and some other magnets set the film's thinning and inner displacements and each slab's far face, which DFT holds as they are. r²SCAN+rVV10 in our DFT code (PAW, 480 eV, dipole correction) relaxed up to 6 Å on each side of the interface, and the same atoms of each slab alone, for up to three pairs of endings. The values are those of the pair with the highest work of separation less the cost of its two cuts, which is the potential's less what the bare slabs gain in DFT. Band edges are those of the unstrained bulk crystals in HSE06, plus any spin–orbit shift from r²SCAN in VASP, lined up by the atoms' potentials in each slab's middle, and followed to the interface along any field there.", "check_against_measurements": {"summary": "The barriers were compared with published measurements on 249 pairs, whatever face was measured and with a pair's two barriers related by its measured gap, and were 0.45 eV off for electrons and 0.53 for holes (root mean square), with the largest misses on wide gaps. Their differences between two substrates under one metal beat predicting none, though for electrons only narrowly without the gaps of over 5 eV, but those between two metals on one substrate didn't: they were 0.44 eV off against 0.38, though 70% of those measured at 0.2 eV or more had the right sign. The works were compared with those of 62 pairs, mostly from liquid drops on ceramics or glass and then raised by 28% (the median by which the solid metals' calculated surface energies exceed their liquids' measured surface tensions), and were 0.76 J/m² too high on average, most of all on nitrides, SiC and diamond, and their differences were worse than predicting none (1.04 against 0.54 J/m²). The dipole is unchecked. Where two metals' barriers were calculated to differ by 0.65 eV or more, the measured difference was typically a third of that, so a ranking of metals is the calculation's, and may not hold in real contacts. The 25 electron barriers that were calculated at 0.6 eV or less, with 1.5 eV or more for holes, were 0.5 eV too low on average. About a fifth of the library was added after this comparison: most of its magnets, ordered alloys and semimetals, every crystal of over 24 atoms, and those with Pr, Nd or a noble gas. Eleven electron barriers with those metals, seven of them Cr's, were then 0.77 eV off, or 0.43 without Cr on BN, which was 2.2 eV too low. Three more were stopped unfinished.", "properties": {"electron barrier": {"bar": "missed, with an error in a change of substrate of 0.63 eV, against a bar of 0.40 and 1.31 for predicting no change", "least_change_taken_as_resolved": "0.65 eV"}, "hole barrier": {"bar": "missed, with an error in a change of substrate of 0.80 eV, against a bar of 0.40 and 1.71 for predicting no change", "least_change_taken_as_resolved": "0.8 eV"}}, "failed": {"a barrier's change between two metals on one substrate": "an error of 0.44 eV, against a bar of 0.40 and 0.38 for predicting no change", "work of separation": "an error in a change of 1.04 J/m², against a bar of 0.45 and 0.54 for predicting no change"}}, "known_limit": "Against measurements of liquid metals on crystals with a gap, this method's works of separation did worse than predicting no change. They are those of ideal, clean faces, and can be many times the measured ones, above all on diamond, SiC and nitrides. Our DFT code often warns that a k-mesh, which is shifted off Γ, lacks the crystal's symmetry. For 107 bulk crystals with that warning, the HSE06 gaps were within 0.1 eV of VASP's. Its effect on the slabs is untested.", "warnings": ["Nothing tests how far the two crystals would react in time, or whether this interface could be grown. Other faces, endings or oxygen contents can give very different values."], "substrate": {"formula": "BN", "space_group": "F-43m", "lattice_lengths_A": [3.611, 3.611, 3.611], "face": "(110)", "cells_in_the_ending": 1, "outer_planes_before_relaxing": "BN, BN at 1.3 Å, BN at 2.6 Å", "on_the_relaxed_bare_face": "each element's outermost atom lies at a depth of 0.0 Å for N and 0.2 Å for B", "hse06_gap_eV": 5.79, "r2scan_rvv10_gap_without_spin_orbit_coupling_eV": 4.96, "spin_orbit_coupling_included": false, "bare_ionisation_energy_eV": 7.94, "bare_electron_affinity_eV": 2.15}, "film": {"formula": "TaN", "space_group": "Fm-3m", "lattice_lengths_A": [4.389, 4.389, 4.389], "face": "(100)", "cells_in_the_ending": 1, "outer_planes_before_relaxing": "TaN, TaN at 2.2 Å", "on_the_relaxed_bare_face": "each element's outermost atom lies at a depth of 0.0 Å for N and 0.4 Å for Ta", "note": "The lattice lengths are the unstrained crystal's, and the bare levels the strained film's.", "bare_work_function_eV": 3.11}, "fit": "6 cells of TaN(100) on 6 of BN(110), with [011] along [1-1-1], in 55.3 Å² and 204 atoms; the film is strained by +0.8% and −5.0% in the plane and +1.3% along its normal", "values": {"electron_barrier_eV": 3.42, "hole_barrier_eV": 2.38, "work_of_separation_J_per_m2": 1.74, "shortest_distance_across_A": 2.01, "interface_dipole_eV": -2.45}, "standard_errors": {}, "definitions": {"electron_barrier_eV": "The substrate's conduction edge less the Fermi level.", "hole_barrier_eV": "The Fermi level less the substrate's valence edge.", "work_of_separation_J_per_m2": "The energy to part the interface into two relaxed slabs, with the film still strained.", "shortest_distance_across_A": "The shortest distance between an atom of the substrate and one of the film.", "interface_dipole_eV": "How far joining raises the film's levels against the substrate's, from where a common vacuum level puts them."}, "search": ["the learned potential PET-MAD, with D3's dispersion, relaxed 32 placings, and has a work of separation of 1.31 J/m² for this one", "BN ends, before relaxing and in one cell of its face, in BN, BN at 1.3 Å, BN at 2.6 Å", "TaN ends, before relaxing and in one cell of its face, in TaN, TaN at 2.2 Å"], "other_endings": [], "bonding": "shortest distance across 2.01 Å (Ta–N, the film's atom first); contacts within 1.17 times their covalent radii and 0.7 Å of both atoms' shortest: Ta–N 10.8 per nm² at 2.01–2.53 Å, Ta–B 16.3 per nm² at 2.21–2.71 Å", "structure": {"cell_A": [[5.106, 3.611, 0.0], [-5.106, 7.221, 0.0], [0.0, 0.0, 40.32]], "symbols": "B N B N B N B N B N B N B N B N B N B N B N B N B N B N B N B N B N B N B N B N B N B N B N B N B N B N B N B N B N B N B N B N B N B N B N B N B N B N B N B N B N B N B N B N B N B N B N B N B N B N B N B N B N B N B N B N B N B N B N B N B N B N B N B N B N B N Ta N Ta N Ta N Ta N Ta N Ta N Ta N Ta N Ta N Ta N Ta N Ta N Ta N Ta N Ta N Ta N Ta N Ta N Ta N Ta N Ta N Ta N Ta N Ta N Ta N Ta N Ta N Ta N Ta N Ta N Ta N Ta N Ta N Ta N Ta N Ta N", "substrate_atoms": 132, "positions_from_the_learned_potential_A": [[-2.55, 7.03, 7.04], [-1.28, 6.38, 6.82], [-1.28, 5.41, 8.04], [-2.55, 4.53, 8.06], [2.55, 7.22, 9.39], [-1.28, 6.32, 9.37], [-1.28, 5.42, 10.64], [-2.55, 4.51, 10.64], [-2.55, 7.22, 11.91], [-1.28, 6.32, 11.91], [-1.28, 5.42, 13.19], [-2.55, 4.51, 13.19], [-2.55, 3.61, 14.47], [-1.28, 6.32, 14.47], [-1.28, 5.42, 15.74], [-2.55, 4.51, 15.74], [2.55, 7.21, 16.97], [-1.27, 6.32, 17.02], [-1.27, 5.42, 18.31], [-2.55, 4.54, 18.28], [2.55, 7.06, 19.24], [-1.3, 6.37, 19.53], [2.55, 3.42, 7.04], [3.83, 2.76, 6.82], [-1.28, 9.02, 8.04], [-2.55, 8.14, 8.06], [-2.55, 7.22, 9.39], [-1.28, 9.93, 9.37], [-1.28, 9.03, 10.64], [-2.55, 8.12, 10.64], [2.55, 3.61, 11.91], [-1.28, 9.93, 11.91], [-1.28, 9.03, 13.19], [-2.55, 8.12, 13.19], [-2.55, 7.22, 14.47], [3.83, 2.71, 14.47], [-1.28, 9.03, 15.74], [-2.55, 8.12, 15.74], [-2.55, 7.23, 17.0], [-1.27, 9.93, 17.01], [-1.26, 9.03, 18.31], [-2.56, 8.18, 18.26], [-2.6, 7.21, 19.4], [3.85, 2.75, 19.52], [-0.0, 3.42, 7.04], [1.28, 2.76, 6.82], [1.28, 1.8, 8.04], [-0.0, 0.92, 8.06], [0.0, 10.83, 9.39], [1.28, 2.71, 9.37], [1.28, 1.81, 10.64], [0.0, 0.9, 10.64], [-0.0, 3.61, 11.91], [1.28, 2.71, 11.91], [1.28, 1.81, 13.19], [0.0, 0.9, 13.19], [5.11, 3.61, 14.47], [1.28, 2.71, 14.47], [1.28, 1.81, 15.74], [0.0, 0.9, 15.74], [0.0, 0.0, 17.01], [1.27, 2.72, 17.01], [1.27, 1.83, 18.29], [0.01, 0.93, 18.29], [-5.04, 7.19, 19.53], [1.29, 2.69, 19.58], [-0.0, 7.03, 7.04], [1.28, 6.38, 6.82], [1.28, 5.41, 8.04], [-0.0, 4.53, 8.06], [0.0, 3.61, 9.39], [1.28, 6.32, 9.37], [1.28, 5.42, 10.64], [0.0, 4.51, 10.64], [-0.0, 7.22, 11.91], [1.28, 6.32, 11.91], [1.28, 5.42, 13.19], [0.0, 4.51, 13.19], [0.0, 3.61, 14.47], [1.28, 6.32, 14.47], [1.28, 5.42, 15.74], [-0.0, 4.51, 15.74], [-0.0, 3.61, 17.02], [1.27, 6.31, 17.02], [1.27, 5.38, 18.27], [-0.01, 4.51, 18.35], [-0.04, 3.53, 19.65], [1.31, 6.34, 19.54], [-0.0, 10.64, 7.04], [-3.83, 6.38, 6.82], [1.28, 9.02, 8.04], [-0.0, 8.14, 8.06], [0.0, 7.22, 9.39], [-3.83, 6.32, 9.37], [1.28, 9.03, 10.64], [0.0, 8.12, 10.64], [-0.0, 10.83, 11.91], [-3.83, 6.32, 11.91], [1.28, 9.03, 13.19], [-0.0, 8.12, 13.19], [0.0, 7.22, 14.47], [-3.83, 6.32, 14.47], [1.28, 9.03, 15.74], [-0.0, 8.12, 15.74], [-0.0, 7.23, 17.02], [-3.83, 6.32, 17.01], [1.27, 9.02, 18.29], [0.0, 8.13, 18.33], [0.01, 7.2, 19.6], [-3.77, 6.3, 19.5], [2.55, 7.03, 7.04], [-1.28, 2.76, 6.82], [3.83, 5.41, 8.04], [2.55, 4.53, 8.06], [2.55, 3.61, 9.39], [-1.28, 2.71, 9.37], [3.83, 5.42, 10.64], [2.55, 4.51, 10.64], [2.55, 7.22, 11.91], [-1.28, 2.71, 11.91], [3.83, 5.42, 13.19], [2.55, 4.51, 13.19], [2.55, 3.61, 14.47], [-1.28, 2.71, 14.47], [3.83, 5.42, 15.74], [2.55, 4.51, 15.74], [2.55, 3.6, 17.0], [-1.28, 2.71, 17.02], [3.82, 5.39, 18.28], [2.54, 4.51, 18.26], [2.57, 3.61, 19.52], [-1.38, 2.7, 19.57], [-2.57, 4.14, 33.13], [0.41, 8.06, 33.5], [0.44, 8.08, 31.19], [-2.54, 4.17, 30.92], [-2.57, 4.15, 28.68], [0.41, 8.06, 28.93], [0.41, 8.1, 26.69], [-2.56, 4.16, 26.37], [-2.56, 4.14, 24.08], [0.46, 8.04, 24.46], [0.39, 7.99, 22.06], [-2.56, 4.15, 21.86], [-0.86, 1.74, 33.13], [2.12, 5.65, 33.5], [2.14, 5.67, 31.19], [-0.83, 1.76, 30.92], [-0.87, 1.74, 28.68], [2.11, 5.65, 28.93], [2.12, 5.69, 26.66], [-0.89, 1.71, 26.42], [-0.83, 1.82, 24.18], [2.12, 5.65, 24.41], [2.26, 5.53, 21.29], [-0.83, 1.7, 22.11], [-4.27, 6.55, 33.13], [3.82, 3.24, 33.5], [3.85, 3.26, 31.19], [-4.24, 6.58, 30.92], [-4.27, 6.56, 28.68], [3.81, 3.25, 28.93], [3.85, 3.2, 26.67], [-4.23, 6.6, 26.42], [-4.3, 6.5, 24.18], [3.8, 3.27, 24.4], [3.89, 3.25, 21.52], [-4.21, 6.65, 22.14], [-0.01, 5.95, 33.13], [-2.14, 6.25, 33.5], [-2.11, 6.27, 31.19], [0.02, 5.97, 30.92], [-0.02, 5.96, 28.68], [-2.15, 6.26, 28.93], [-2.12, 6.23, 26.66], [-0.0, 5.96, 26.42], [-0.01, 5.97, 24.17], [-2.15, 6.26, 24.4], [-2.21, 6.33, 21.4], [0.06, 5.93, 22.02], [1.69, 3.54, 33.13], [-0.44, 3.85, 33.5], [-0.41, 3.87, 31.19], [1.72, 3.57, 30.92], [1.69, 3.55, 28.68], [-0.44, 3.85, 28.93], [-0.43, 3.83, 26.69], [1.73, 3.59, 26.44], [1.63, 3.52, 24.21], [-0.46, 3.9, 24.47], [-0.38, 3.91, 22.09], [1.79, 3.57, 22.15], [-1.71, 8.36, 33.13], [1.26, 1.44, 33.5], [1.29, 1.46, 31.19], [-1.69, 8.38, 30.92], [-1.72, 8.36, 28.68], [1.26, 1.44, 28.93], [1.25, 1.49, 26.67], [-1.74, 8.33, 26.41], [-1.64, 8.36, 24.15], [1.28, 1.42, 24.42], [1.26, 1.5, 21.38], [-1.84, 8.38, 22.08]], "relaxed_positions_A": [[-2.55, 7.03, 7.04], [-1.28, 6.38, 6.82], [-1.28, 5.41, 8.04], [-2.55, 4.53, 8.06], [2.55, 7.22, 9.39], [-1.28, 6.32, 9.37], [-1.28, 5.42, 10.64], [-2.55, 4.51, 10.64], [-2.55, 7.22, 11.91], [-1.28, 6.32, 11.91], [-1.28, 5.42, 13.19], [-2.55, 4.51, 13.19], [-2.55, 3.61, 14.47], [-1.28, 6.32, 14.47], [-1.28, 5.42, 15.74], [-2.55, 4.51, 15.74], [2.56, 7.2, 16.98], [-1.27, 6.32, 17.02], [-1.27, 5.41, 18.31], [-2.54, 4.53, 18.28], [2.55, 7.07, 19.26], [-1.3, 6.37, 19.52], [2.55, 3.42, 7.04], [3.83, 2.76, 6.82], [-1.28, 9.02, 8.04], [-2.55, 8.14, 8.06], [-2.55, 7.22, 9.39], [-1.28, 9.93, 9.37], [-1.28, 9.03, 10.64], [-2.55, 8.12, 10.64], [2.55, 3.61, 11.91], [-1.28, 9.93, 11.91], [-1.28, 9.03, 13.19], [-2.55, 8.12, 13.19], [-2.55, 7.22, 14.47], [3.83, 2.71, 14.47], [-1.28, 9.03, 15.74], [-2.55, 8.12, 15.74], [-2.55, 7.22, 17.01], [-1.27, 9.94, 17.02], [-1.26, 9.03, 18.32], [-2.55, 8.17, 18.26], [-2.63, 7.23, 19.41], [3.86, 2.76, 19.55], [-0.0, 3.42, 7.04], [1.28, 2.76, 6.82], [1.28, 1.8, 8.04], [-0.0, 0.92, 8.06], [0.0, 10.83, 9.39], [1.28, 2.71, 9.37], [1.28, 1.81, 10.64], [0.0, 0.9, 10.64], [0.0, 3.61, 11.91], [1.28, 2.71, 11.91], [1.28, 1.81, 13.19], [0.0, 0.9, 13.19], [5.11, 3.61, 14.47], [1.28, 2.71, 14.47], [1.28, 1.81, 15.74], [0.0, 0.9, 15.74], [0.0, 0.0, 17.02], [1.27, 2.72, 17.01], [1.27, 1.83, 18.29], [0.01, 0.93, 18.3], [-5.02, 7.19, 19.53], [1.29, 2.67, 19.58], [-0.0, 7.03, 7.04], [1.28, 6.38, 6.82], [1.28, 5.41, 8.04], [-0.0, 4.53, 8.06], [0.0, 3.61, 9.39], [1.28, 6.32, 9.37], [1.28, 5.42, 10.64], [0.0, 4.51, 10.64], [0.0, 7.22, 11.91], [1.28, 6.32, 11.91], [1.28, 5.42, 13.19], [0.0, 4.51, 13.19], [0.0, 3.61, 14.47], [1.28, 6.32, 14.47], [1.28, 5.42, 15.74], [0.0, 4.51, 15.74], [0.0, 3.61, 17.04], [1.27, 6.31, 17.02], [1.26, 5.39, 18.3], [-0.01, 4.51, 18.37], [-0.02, 3.53, 19.71], [1.32, 6.35, 19.57], [-0.0, 10.64, 7.04], [-3.83, 6.38, 6.82], [1.28, 9.02, 8.04], [-0.0, 8.14, 8.06], [0.0, 7.22, 9.39], [-3.83, 6.32, 9.37], [1.28, 9.03, 10.64], [0.0, 8.12, 10.64], [0.0, 10.83, 11.91], [-3.83, 6.32, 11.91], [1.28, 9.03, 13.19], [0.0, 8.12, 13.19], [0.0, 7.22, 14.47], [-3.83, 6.32, 14.47], [1.28, 9.03, 15.74], [0.0, 8.12, 15.74], [-0.0, 7.22, 17.04], [-3.83, 6.32, 17.01], [1.27, 9.01, 18.3], [0.0, 8.12, 18.34], [0.01, 7.22, 19.66], [-3.77, 6.3, 19.49], [2.55, 7.03, 7.04], [-1.28, 2.76, 6.82], [3.83, 5.41, 8.04], [2.55, 4.53, 8.06], [2.55, 3.61, 9.39], [-1.28, 2.71, 9.37], [3.83, 5.42, 10.64], [2.55, 4.51, 10.64], [2.55, 7.22, 11.91], [-1.28, 2.71, 11.91], [3.83, 5.42, 13.19], [2.55, 4.51, 13.19], [2.55, 3.61, 14.47], [-1.28, 2.71, 14.47], [3.83, 5.42, 15.74], [2.55, 4.51, 15.74], [2.55, 3.61, 17.01], [-1.27, 2.71, 17.02], [3.82, 5.4, 18.31], [2.54, 4.51, 18.28], [2.56, 3.61, 19.54], [-1.38, 2.71, 19.59], [-2.5, 4.19, 33.19], [0.48, 8.1, 33.57], [0.51, 8.12, 31.25], [-2.47, 4.21, 30.99], [-2.5, 4.19, 28.74], [0.47, 8.11, 29.0], [0.55, 8.13, 26.78], [-2.44, 4.23, 26.44], [-2.42, 4.17, 24.09], [0.62, 8.11, 24.59], [0.39, 8.04, 22.07], [-2.49, 4.25, 21.96], [-0.8, 1.78, 33.19], [2.18, 5.69, 33.57], [2.21, 5.72, 31.25], [-0.77, 1.81, 30.99], [-0.8, 1.79, 28.74], [2.18, 5.7, 29.0], [2.22, 5.75, 26.73], [-0.77, 1.78, 26.47], [-0.73, 1.92, 24.19], [2.2, 5.7, 24.47], [2.33, 5.49, 21.28], [-0.75, 1.68, 22.12], [-4.2, 6.6, 33.19], [3.89, 3.29, 33.57], [3.91, 3.31, 31.25], [-4.17, 6.62, 30.99], [-4.2, 6.6, 28.74], [3.88, 3.29, 29.0], [3.91, 3.28, 26.75], [-4.18, 6.65, 26.46], [-4.27, 6.53, 24.19], [3.88, 3.34, 24.4], [3.95, 3.25, 21.53], [-4.12, 6.68, 22.15], [0.06, 5.99, 33.19], [-2.07, 6.3, 33.57], [-2.04, 6.32, 31.25], [0.08, 6.02, 30.99], [0.05, 6.0, 28.74], [-2.08, 6.3, 29.0], [-2.07, 6.31, 26.73], [0.08, 6.03, 26.49], [0.08, 6.1, 24.19], [-2.09, 6.31, 24.42], [-2.08, 6.36, 21.37], [0.14, 5.95, 22.09], [1.76, 3.59, 33.19], [-0.37, 3.89, 33.57], [-0.34, 3.91, 31.25], [1.79, 3.61, 30.99], [1.75, 3.59, 28.74], [-0.38, 3.89, 29.0], [-0.33, 3.9, 26.79], [1.8, 3.65, 26.46], [1.66, 3.54, 24.24], [-0.37, 4.01, 24.56], [-0.27, 3.91, 22.18], [1.88, 3.57, 22.17], [-1.65, 8.4, 33.19], [1.33, 1.48, 33.57], [1.36, 1.5, 31.25], [-1.62, 8.43, 30.99], [-1.65, 8.41, 28.74], [1.33, 1.49, 29.0], [1.37, 1.53, 26.74], [-1.61, 8.41, 26.44], [-1.48, 8.42, 24.16], [1.37, 1.46, 24.47], [1.3, 1.47, 21.37], [-1.85, 8.37, 22.11]], "largest_force_eV_per_A": 0.244}, "run_times": ["structure search with the learned potential PET-MAD and D3 (204 atoms): 465 s on 16 vCPUs (Intel Xeon).", "r²SCAN+rVV10 potentials and edges of a bulk crystal in our DFT code (2 atoms): 5 s on 16 vCPUs (AMD EPYC).", "HSE06 band edges of a bulk crystal in our DFT code (2 atoms): 6 s on 16 vCPUs (AMD EPYC).", "r²SCAN+rVV10 relaxation of a slab in our DFT code, 4 runs (72 to 204 atoms): 59 to 1,265 s each on 16 vCPUs (AMD EPYC).", "r²SCAN+rVV10 single point of a slab in our DFT code, 3 runs (72 to 204 atoms): 64 to 235 s each on 16 vCPUs (AMD EPYC)."]}